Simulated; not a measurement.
{"formula": "LaAgSn", "space_group": "P-6m2", "property": "orbital make-up of the electronic states", "method": {"name": "r²SCAN, with Löwdin's projections of the states", "program": "our DFT code", "known_error": "In our tests on 61 crystals, our DFT code and VASP agreed within 0.05 eV on a centre and 1 point on a share nine times in ten, but another choice of orbitals often changes a share by 10 to 60% of itself, and typically moves a centre by 0.1 eV, or by 0.3 for an early metal's d and 0.7 for a metal's p."}, "notes": ["Our DFT code projects the states on free atoms' orbitals, made orthogonal by Löwdin's method, and our own script averages over energy, so counts and shares are approximate.", "A shell's centre is the mean energy of the middle 80% of its filled states, over all its element's atoms, and its marks are the means around their 10% and 90% points. Its count includes its share of the bonds, so a formally empty shell has one too.", "Energies are from the Fermi level, and states are counted down to −12 eV, or −17 for La 5d, Sn 5s and Sn 5p. A shell may have gaps between its marks, so its centre is a mean and needn't be a level. Weight in a distant band can pull a mark far out, and the centre too.", "Densities of states are of both spins, and are converged to about 5%, except beside narrow peaks and in dips. Those at the Fermi level are averaged over about 0.1 eV, so beside a steep edge they take in its tail.", "The rest of the states lies in shells that aren't named, such as most elements' outer s, or in no orbital, as between the atoms. Most metals' empty p shells aren't projected on, so their neighbours' counts and shares take in part of that weight.", "The d shell of La is wide enough to take in part of the neighbours' states, so its weight in the filled states and at the Fermi level can be too high.", "The f shell of La is empty in the free atom, so its count is mixed in from other states, and its weight in the filled states and at the Fermi level depends much on the projection.", "These states are calculated without spin–orbit coupling, which would split Sn 5p."], "caution": "The crystal's structure or ground state is in some doubt; see the notes after the results.", "structure": {"cell": {"a": 4.812, "c": 4.01}, "sites": [["La", "1a", 0, 0, 0], ["Ag", "1d", "1/3", "2/3", 0.5], ["Sn", "1f", "2/3", "1/3", 0.5]], "relaxed_in": "r²SCAN", "starting_structure": "a guess, made by putting other elements into a known structure and scaling its cell"}, "values": {"filled_shells": {"La 5d": {"electrons_per_atom": 2.2, "centre_eV": -2.14, "lower_mark_eV": -6.5, "upper_mark_eV": -0.2}, "La 4f": {"electrons_per_atom": 0.1, "centre_eV": -1.63, "lower_mark_eV": -5.2, "upper_mark_eV": -0.2}, "Ag 4d": {"electrons_per_atom": 9.7, "centre_eV": -5.31, "lower_mark_eV": -5.7, "upper_mark_eV": -4.7}, "Sn 5s": {"electrons_per_atom": 1.4, "centre_eV": -7.63, "lower_mark_eV": -8.4, "upper_mark_eV": -3.9}, "Sn 5p": {"electrons_per_atom": 3.1, "centre_eV": -2.17, "lower_mark_eV": -5.0, "upper_mark_eV": -0.7}}, "states_at_the_fermi_level_per_eV_per_atom": 0.71, "mean_states_per_eV_per_atom_in_ranges_from_the_fermi_level": {"−1.5 to 0 eV": 0.54, "−0.3 to 0 eV": 0.64, "0 to 0.3 eV": 0.55, "0 to 1.5 eV": 0.66}, "shares_at_the_fermi_level_percent": {"La 5d": 65, "Sn 5p": 13, "La 4f": 4, "Ag 4d": 2, "the rest": 16}, "states_at_the_fermi_level_per_eV_per_atom_of_its_element": {"La 5d": 1.37, "La 4f": 0.078, "Ag 4d": 0.047, "Sn 5s": 0.008, "Sn 5p": 0.28}}, "ground_state": {"method": "r²SCAN", "program": "our DFT code", "energy_above_hull_meV_per_atom": 74, "magnetic_order": "none"}, "notes_on_the_results": {"notes": ["Within 1.5 eV of the Fermi level the density of states, per eV and atom and averaged over about 0.1 eV, is highest (2.04) at the upper end of that range. Within 1.5 eV of the Fermi level it is lowest (0.15) at +1.05 eV.", "The remaining notes are on the crystal's structure and ground state.", "The crystal lies 74 meV per atom above another structure of this formula, one built by analogy with a form of PrAgSn, in space group P6_3mc."]}, "run_times": {"this_property": ["Our DFT code, r²SCAN single point with density of states (3 atoms, 9×9×9 k-mesh, 16×16×16 k-mesh for the density of states): 60 s on 4 vCPUs (Intel Xeon)."]}}